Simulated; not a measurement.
{"formula": "Ba3Rh4Si16", "space_group": "I4/mmm", "property": "orbital make-up of the electronic states", "method": {"name": "r²SCAN, with Löwdin's projections of the states", "program": "our DFT code", "known_error": "In our tests on 61 crystals, our DFT code and VASP agreed within 0.05 eV on a centre and 1 point on a share nine times in ten, but another choice of orbitals often changes a share by 10 to 60% of itself, and typically moves a centre by 0.1 eV, or by 0.3 for an early metal's d and 0.7 for a metal's p."}, "notes": ["Our DFT code projects the states on free atoms' orbitals, made orthogonal by Löwdin's method, and our own script averages over energy, so counts and shares are approximate.", "A shell's centre is the mean energy of the middle 80% of its filled states, over all its element's atoms, and its marks are the means around their 10% and 90% points. Its count includes its share of the bonds, so a formally empty shell has one too.", "Energies are from the Fermi level, and states are counted down to −12 eV, or −17 for Ba 5p and Si 3p. A shell may have gaps between its marks, so its centre is a mean and needn't be a level. Weight in a distant band can pull a mark far out, and the centre too.", "Densities of states are of both spins, and are converged to about 5%, except beside narrow peaks and in dips. Those at the Fermi level are averaged over about 0.1 eV, so beside a steep edge they take in its tail.", "The rest of the states lies in shells that aren't named, such as most elements' outer s, or in no orbital, as between the atoms. Most metals' empty p shells aren't projected on, so their neighbours' counts and shares take in part of that weight.", "The empty d shell of Ba is projected on for the shares, and not for the counts.", "The d shell of Ba is wide enough to take in part of the neighbours' states, so its weight at the Fermi level can be too high.", "These states are calculated without spin–orbit coupling, which would split Ba 5p."], "structure": {"cell": {"a": 6.271, "c": 21.743}, "sites": [["Ba", "2a", 0, 0, 0], ["Ba", "4d", 0, 0.5, 0.25], ["Rh", "8g", 0, 0.5, 0.089], ["Si", "4e", 0, 0, 0.1964], ["Si", "4e", 0, 0, 0.3096], ["Si", "8j", 0.2293, 0.5, 0], ["Si", "16m", 0.2575, 0.2575, 0.3678]], "relaxed_in": "r²SCAN", "starting_structure": "a guess, made by putting other elements into another crystal's structure, and relaxing or resizing it with learned potentials"}, "values": {"filled_shells": {"Ba 5p": {"electrons_per_atom": 5.9, "centre_eV": -13.25, "lower_mark_eV": -13.6, "upper_mark_eV": -10.8}, "Rh 4d": {"electrons_per_atom": 8.5, "centre_eV": -3.4, "lower_mark_eV": -5.6, "upper_mark_eV": -1.6}, "Si 3p": {"electrons_per_atom": 2.8, "centre_eV": -3.71, "lower_mark_eV": -8.8, "upper_mark_eV": -0.7}}, "states_at_the_fermi_level_per_eV_per_atom": 0.43, "mean_states_per_eV_per_atom_in_ranges_from_the_fermi_level": {"−1.5 to 0 eV": 0.45, "−0.3 to 0 eV": 0.41, "0 to 0.3 eV": 0.39, "0 to 1.5 eV": 0.29}, "shares_at_the_fermi_level_percent": {"Si 3p": 62, "Rh 4d": 13, "Ba 5d": 8, "the rest": 18}, "states_at_the_fermi_level_per_eV_per_atom_of_its_element": {"Ba 5d": 0.27, "Rh 4d": 0.31, "Si 3p": 0.38}}, "ground_state": {"method": "r²SCAN", "program": "our DFT code", "energy_above_hull_meV_per_atom": 96, "magnetic_order": "none"}, "notes_on_the_results": {"notes": ["Within 1.5 eV of the Fermi level the density of states, per eV and atom and averaged over about 0.1 eV, is highest (0.53) at −1.00 eV. Within 1.5 eV of the Fermi level it is lowest (0.15) at the upper end of that range."]}, "run_times": {"this_property": ["Our DFT code, r²SCAN single point with density of states, 2 runs (23 atoms, 6×6×6 k-mesh, 11×11×11 k-mesh for the density of states): 44 to 46 s each on 16 vCPUs (AMD EPYC).", "Of these, the runs added for the analysis of the shells (methods run: r²SCAN) used 12 vCPU-minutes.", "Of these, the runs added for the analysis of the Fermi level (methods run: r²SCAN) used 12 vCPU-minutes.", "A calculation may also rest on runs that weren't added for it."]}}